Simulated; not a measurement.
{"formula": "Ta12WO33", "space_group": "C2", "property": "Bader charges", "method": {"name": "r²SCAN, with Bader's analysis of the density", "program": "our DFT code", "known_error": "In our tests on over 100 crystals, our DFT code's and VASP's mean charges of an element differed by 0.01 e in the median, and by about 0.3 e at most, in perchlorates, where our DFT code's match a calculation with all the electrons."}, "notes": ["Sites are numbered by element in the order of the structure's list, and are given only where an element's atoms differ by 0.05 e or more.", "A Bader charge is not an oxidation state: in a salt it's usually smaller, and in an alloy it also counts how the atoms share the space.", "Our own script averages the atoms' charges, and gives any maximum of the density on a bond between two like atoms of a non-metal or metalloid to those atoms.", "The values leave out spin–orbit coupling.", "The remaining notes are on the crystal's structure and ground state.", "The gap in r²SCAN is typically 20 to 30% too narrow, by our tests."], "structure": {"cell": {"a": 22.39, "b": 3.821, "c": 17.808, "beta": 123.43}, "sites": [["Ta", "4c", 0.0348, -0.001, 0.2861], ["Ta", "4c", 0.0831, 0.0014, 0.6192], ["Ta", "4c", 0.1306, 0.4962, 0.2325], ["Ta", "4c", 0.1339, 0.0076, 0.9549], ["Ta", "4c", 0.2015, 1, 0.5261], ["Ta", "4c", 0.2473, 0.5043, 0.1374], ["W", "2a", 0, 0.7537, 0], ["O", "2b", 0, 0.0017, 0.5], ["O", "4c", 0.0242, 1, 0.6737], ["O", "4c", 0.0341, 0.4984, 0.0986], ["O", "4c", 0.0492, 0.0017, 0.8442], ["O", "4c", 0.0504, 0.4991, 0.2696], ["O", "4c", 0.0721, 0.0049, 0.0132], ["O", "4c", 0.0899, 0.5013, 0.631], ["O", "4c", 0.1058, 0.9982, 0.2309], ["O", "4c", 0.1224, -0.0005, 0.4029], ["O", "4c", 0.1473, 1.0006, 0.5739], ["O", "4c", 0.1493, 0.5053, 0.9905], ["O", "4c", 0.1751, 0.0027, 0.7498], ["O", "4c", 0.1788, 0.5026, 0.1752], ["O", "4c", 0.197, 0.0043, 0.9183], ["O", "4c", 0.2075, 0.4991, 0.3493], ["O", "4c", 0.2218, 0.4998, 0.5188], ["O", "4c", 0.2233, 0.0045, 0.1014]], "relaxed_in": "r²SCAN", "starting_structure": "a guess, made by putting other elements into another crystal's structure, and relaxing or resizing it with learned potentials"}, "values": {"mean_charges_e": {"Ta": 3.06, "W": 3.01, "O": -1.2}, "charges_of_unlike_sites_e": {"Ta1": 3.05, "Ta2": 3.12, "Ta3": 3.03, "Ta4": 3.03, "Ta5": 3.06, "Ta6": 3.04, "O1": -1.19, "O2": -1.16, "O3": -1.11, "O4": -1.19, "O5": -1.28, "O6": -1.12, "O7": -1.19, "O8": -1.29, "O9": -1.2, "O10": -1.17, "O11": -1.28, "O12": -1.14, "O13": -1.19, "O14": -1.19, "O15": -1.17, "O16": -1.28, "O17": -1.28}, "mean_basin_volumes_Å3": {"Ta": 9.4, "W": 10.7, "O": 15.1}}, "ground_state": {"method": "r²SCAN", "program": "our DFT code", "energy_above_hull_meV_per_atom": 0, "magnetic_order": "none"}, "notes_on_the_results": {"notes": ["The basins leave out 2% of the cell, where the density is under 0.001 electrons per bohr³."]}, "run_times": {"this_property": ["Our DFT code, r²SCAN single point with Bader charges (46 atoms, 80 k-points): 63 s on 16 vCPUs (AMD EPYC)."]}}